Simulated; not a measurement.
{"formula": "LuCmSe3", "space_group": "Cmcm", "property": "Bader charges", "method": {"name": "r²SCAN+rVV10, with Bader's analysis of the density", "program": "our DFT code", "known_error": "In our tests on over 100 crystals, our DFT code's and VASP's mean charges of an element differed by 0.01 e in the median, and by about 0.3 e at most, in perchlorates, where our DFT code's match a calculation with all the electrons."}, "notes": ["A Bader charge is not an oxidation state: in a salt it's usually smaller, and in an alloy it also counts how the atoms share the space.", "Our own script averages the atoms' charges, and gives any maximum of the density on a bond between two like atoms of a non-metal or metalloid to those atoms.", "The values leave out spin–orbit coupling.", "The remaining notes are on the crystal's structure and ground state.", "Nearly all the compounds of Cm from which the hull is built are copies of like elements' compounds, so a missing competing phase is likelier than usual.", "r²SCAN+rVV10 can choose the wrong magnetic order, or give one to a crystal that really has none."], "caution": "The crystal's structure or ground state is in some doubt; see the notes after the results.", "structure": {"cell": {"a": 3.962, "b": 12.946, "c": 9.858}, "sites": [["Lu", "4a", 0, 0, 0], ["Cm", "4c", 0, 0.2508, 0.25], ["Se", "4c", 0, 0.9118, 0.25], ["Se", "8f", 0, 0.3558, 0.5639]], "relaxed_in": "r²SCAN+rVV10", "starting_structure": "a guess, made by putting other elements into another crystal's structure, with its cell estimated from like compounds, by learned potentials and a fit to DFT's volumes"}, "values": {"mean_charges_e": {"Lu": 1.91, "Cm": 1.79, "Se": -1.23}, "mean_basin_volumes_Å3": {"Lu": 14.2, "Cm": 20.2, "Se": 30.7}}, "ground_state": {"method": "r²SCAN+rVV10", "program": "our DFT code", "energy_above_hull_meV_per_atom": 0, "magnetic_order": "antiferromagnetic", "kind_of_order_is_decided_in_this_method": false}, "notes_on_the_results": {"notes": ["The remaining notes are on the crystal's structure and ground state.", "The magnetic order is undecided, since the lowest states are too close to rank with confidence.", "The gap depends on the order: in r²SCAN+rVV10 and on the same k-points, another state, with a net moment of 7.0 μB per formula unit, has a gap that is 0.09 eV narrower.", "The ground state's band edges weren't searched for again with spin–orbit coupling, so its gap with that may be too wide.", "At its size, the gap in r²SCAN+rVV10 is typically 20 to 40% too narrow, by our tests, and can be under half the real one."]}, "run_times": {"this_property": ["Our DFT code, r²SCAN+rVV10 single point with Bader charges (20 atoms, 80 k-points, spin-polarised): 96 s on 16 vCPUs (Intel Xeon)."]}}